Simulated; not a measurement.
{"material": "F-43m AlAs(110) on R-3 MnTiO₃(01-12)", "family": "junctions of semiconductors and insulators", "design": {"substrate": "MnTiO3", "film": "AlAs", "fit": 1}, "method": "One abrupt interface between two stoichiometric slabs in vacuum, at 0 K, with the film strained to the substrate. Indices are on the axes of each space group's standard setting. Each crystal was relaxed beforehand in r²SCAN+rVV10 in VASP. The learned potential PET-MAD ranked its faces and endings, and with D3 chose the arrangement, and but for magnetic metals and some other magnets set the film's thinning and inner displacements and each slab's far face, which DFT holds as they are. r²SCAN+rVV10 in our DFT code (PAW, 480 eV, dipole correction) relaxed up to 6 Å on each side of the interface, and the same atoms of each slab alone, for up to three pairs of endings. The values are those of the pair with the highest work of separation less the cost of its two cuts, which is the potential's less what the bare slabs gain in DFT. Band edges are those of the unstrained bulk crystals in HSE06, plus any spin–orbit shift from r²SCAN in VASP, lined up by the atoms' potentials in each slab's middle, and followed to the interface along any field there.", "check_against_measurements": {"summary": "The valence offsets were compared with published measurements on 103 pairs, whatever face was measured, and the conduction offsets on 40, many of them derived from measured gaps. They were 0.91 and 0.93 eV off (root mean square). Half of the valence offsets were within 0.38 eV, but 19 missed by over 1 eV, and the worst by 3.9 eV. Sorted afterwards, those with a face that is said to be made neutral by a partly filled plane, or with a warning of a field, did no better than predicting no change, and those with a gap of over 6 eV were about 1.2 eV off. The work and the dipole are unchecked. About a fifth of the library was added after this comparison: most of its magnets, ordered alloys and semimetals, every crystal of over 24 atoms, and those with Pr, Nd or a noble gas.", "properties": {"valence offset": {"bar": "missed, with a mean error in a change of 0.92 eV, against a bar of 0.35 and 1.76 for predicting no change", "least_change_taken_as_resolved": "0.95 eV"}, "conduction offset": {"bar": "missed, with a mean error in a change of 0.70 eV, against a bar of 0.35 and 1.42 for predicting no change", "least_change_taken_as_resolved": "0.95 eV"}}}, "known_limit": "Our DFT code often warns that a k-mesh, which is shifted off Γ, lacks the crystal's symmetry. For 107 bulk crystals with that warning, the HSE06 gaps were within 0.1 eV of VASP's. Its effect on the slabs is untested.", "warnings": ["HSE06 can miss a magnet's gap by over 1 eV. It makes those of iron(III)'s and chromium(III)'s oxides too wide, and those of manganese(II)'s compounds too narrow.", "Nothing tests how far the two crystals would react in time, or whether this interface could be grown. Other faces, endings or oxygen contents can give very different values."], "caution": "Some of these results are doubtful; see the notes after them.", "substrate": {"formula": "MnTiO3", "space_group": "R-3", "lattice_lengths_A": [5.113, 5.113, 14.144], "face": "(01-12)", "cells_in_the_ending": 1, "outer_planes_before_relaxing": "O₂, MnTi at 0.4 Å, O₂ at 1.2 Å, MnTiO at 2.1 Å", "on_the_relaxed_bare_face": "each element's outermost atom lies at a depth of 0.0 Å for O, 0.4 Å for Mn and 0.6 Å for Ti", "space_group_note": "The group is that without the spins. The cell was relaxed in a magnetic order of lower symmetry.", "hse06_gap_eV": 3.36, "r2scan_rvv10_gap_without_spin_orbit_coupling_eV": 1.86, "spin_orbit_coupling_included": false, "bare_ionisation_energy_eV": 6.0, "bare_electron_affinity_eV": 2.64}, "film": {"formula": "AlAs", "space_group": "F-43m", "lattice_lengths_A": [5.667, 5.667, 5.667], "face": "(110)", "cells_in_the_ending": 1, "outer_planes_before_relaxing": "AlAs, AlAs at 2.0 Å", "on_the_relaxed_bare_face": "each element's outermost atom lies at a depth of 0.0 Å for As and 0.7 Å for Al", "note": "The lattice lengths are the unstrained crystal's, and the bare levels the strained film's.", "hse06_gap_eV": 1.98, "r2scan_rvv10_gap_without_spin_orbit_coupling_eV": 1.76, "spin_orbit_coupling_included": true, "bare_ionisation_energy_eV": 5.6, "bare_electron_affinity_eV": 3.62}, "fit": "4 cells of AlAs(110) on 3 of MnTiO₃(01-12), with [001] along [01-1-1], in 85.3 Å² and 222 atoms; the film is strained by −1.8% and −4.3% in the plane and +1.8% along its normal", "values": {"valence_offset_eV": 1.71, "conduction_offset_eV": 0.34, "work_of_separation_J_per_m2": 1.07, "shortest_distance_across_A": 1.75, "interface_dipole_eV": 1.32, "alignment": "staggered (type II), with the lower conduction edge in MnTiO₃ and the higher valence edge in AlAs"}, "standard_errors": {}, "definitions": {"valence_offset_eV": "The film's valence edge less the substrate's.", "conduction_offset_eV": "The film's conduction edge less the substrate's.", "work_of_separation_J_per_m2": "The energy to part the interface into two relaxed slabs, with the film still strained.", "shortest_distance_across_A": "The shortest distance between an atom of the substrate and one of the film.", "interface_dipole_eV": "How far joining raises the film's levels against the substrate's, from where a common vacuum level puts them."}, "search": ["the learned potential PET-MAD, with D3's dispersion, relaxed 32 placings, and has a work of separation of 0.95 J/m² for this one", "MnTiO₃ ends, before relaxing and in one cell of its face, in O₂, MnTi at 0.4 Å, O₂ at 1.2 Å, MnTiO at 2.1 Å", "AlAs ends, before relaxing and in one cell of its face, in AlAs, AlAs at 2.0 Å", "the potential has no spin, and was given Mg in place of Mn"], "other_endings": [], "bonding": "shortest distance across 1.75 Å (Al–O, the film's atom first); contacts within 1.17 times their covalent radii and 0.7 Å of both atoms' shortest: Al–O 3.5 per nm² at 1.75–1.80 Å, As–Mn 3.5 per nm² at 2.55–2.72 Å, Al–Mn 1.2 per nm² at 3.03 Å, As–Ti 1.2 per nm² at 3.07 Å", "magnetism": ["bulk MnTiO₃ is antiferromagnetic, with 4.4 µB on Mn, which came lowest from 8 collinear starts in VASP's r²SCAN before it was relaxed, though another nearly ties with it; longer and non-collinear orders weren't tried, and the real crystal's may differ", "in our DFT code's spheres, which differ from VASP's, its magnetic atoms nearest the interface have 4.0 to 4.1 µB on Mn, against 3.9 µB on Mn at the bare face; inside the slab they have 4.0 µB on Mn", "MnTiO₃'s cells are counted as magnetic ones, and its slab's moments needn't cancel", "with spins started as in the bulk, the joined cell has 0.0 µB, and its parts 0.0"], "moments_of_the_structures_atoms_bohr_magnetons": [0.01, -0.01, -3.88, -0.08, 0.01, 0.01, -0.02, 3.96, 0.0, -0.02, -0.0, 0.0, -3.93, -0.02, 0.0, -0.0, 0.01, 4.03, -0.0, 0.0, -0.0, 0.0, -4.04, -0.02, 0.0, -0.0, 0.01, 4.04, -0.0, 0.0, -0.0, 0.0, -4.01, -0.01, 0.0, -0.0, 0.01, 4.02, -0.02, 0.0, -0.01, -0.0, -3.93, -0.0, -0.01, -0.0, 0.02, 4.06, 0.02, 0.0, 0.01, -0.01, -3.88, -0.08, 0.01, 0.01, -0.02, 3.96, 0.0, -0.02, -0.0, 0.0, -3.93, -0.02, 0.0, -0.0, 0.01, 4.03, -0.0, 0.0, -0.0, 0.0, -4.04, -0.02, 0.0, -0.0, 0.01, 4.03, -0.0, 0.0, -0.0, 0.0, -4.04, -0.01, 0.0, -0.0, -0.0, 4.02, -0.02, 0.01, 0.0, 0.0, -3.97, -0.02, -0.01, 0.01, 0.07, 4.01, 0.0, 0.01, 0.01, -0.01, -3.88, -0.08, 0.01, 0.01, -0.02, 3.96, 0.0, -0.02, -0.0, 0.0, -3.93, -0.02, 0.0, -0.0, 0.01, 4.03, -0.01, 0.0, -0.0, 0.0, -4.04, -0.02, 0.0, -0.0, 0.01, 4.04, -0.0, 0.0, -0.0, 0.0, -4.01, -0.01, 0.01, -0.0, 0.0, 4.01, -0.01, 0.01, -0.01, 0.0, -3.96, -0.0, -0.0, -0.0, 0.06, 3.97, 0.0, 0.0, 0.0, 0.0, 0.0, -0.0, 0.0, 0.0, 0.0, -0.0, 0.0, 0.0, 0.0, 0.0, 0.0, 0.0, 0.01, 0.0, 0.0, 0.01, 0.0, 0.0, 0.0, -0.0, 0.0, 0.0, 0.0, -0.0, 0.0, 0.0, 0.0, 0.0, 0.0, 0.0, 0.01, 0.0, 0.0, 0.02, 0.0, 0.0, 0.0, -0.0, -0.0, 0.0, 0.0, -0.0, -0.0, 0.0, 0.0, -0.0, 0.0, 0.0, 0.0, 0.0, 0.0, 0.0, -0.0, 0.0, 0.0, -0.0, -0.0, 0.0, 0.0, -0.0, -0.0, 0.0, 0.0, 0.0, 0.0, 0.0, 0.01, 0.0, 0.0, 0.01], "structure": {"cell_A": [[0.0, 5.563, 0.0], [-15.339, 0.0, 0.0], [0.0, 0.0, 50.4]], "symbols": "O O Mn Ti O O Ti Mn O O O O Mn Ti O O Ti Mn O O O O Mn Ti O O Ti Mn O O O O Mn Ti O O Ti Mn O O O O Mn Ti O O Ti Mn O O O O Mn Ti O O Ti Mn O O O O Mn Ti O O Ti Mn O O O O Mn Ti O O Ti Mn O O O O Mn Ti O O Ti Mn O O O O Mn Ti O O Ti Mn O O O O Mn Ti O O Ti Mn O O O O Mn Ti O O Ti Mn O O O O Mn Ti O O Ti Mn O O O O Mn Ti O O Ti Mn O O O O Mn Ti O O Ti Mn O O Al As Al As Al As Al As Al As Al As Al As Al As Al As Al As Al As Al As Al As Al As Al As Al As Al As Al As Al As Al As Al As Al As Al As Al As Al As Al As Al As Al As Al As Al As Al As Al As Al As Al As Al As Al As", "substrate_atoms": 150, "positions_from_the_learned_potential_A": [[-5.86, 4.11, 7.35], [-6.74, 1.23, 7.44], [-7.54, 3.13, 7.76], [-10.44, 0.19, 7.86], [-9.16, 1.78, 8.31], [-8.64, 4.75, 8.44], [-7.8, 0.68, 9.16], [-10.17, 3.32, 9.18], [-5.99, 5.51, 9.56], [-6.96, 2.63, 9.65], [-8.39, 0.79, 10.92], [-9.36, 3.55, 11.04], [-10.23, 5.55, 11.38], [-7.67, 2.76, 11.34], [-6.67, 4.17, 12.03], [-6.11, 1.63, 12.15], [-10.23, 3.06, 12.86], [-7.67, 0.21, 12.9], [-8.55, 2.26, 13.14], [-9.55, 4.98, 13.32], [-5.79, 3.17, 14.61], [-6.79, 0.33, 14.78], [-7.67, 2.38, 15.03], [-10.23, 5.09, 15.07], [-9.23, 0.96, 15.78], [-8.67, 3.98, 15.9], [-7.67, 5.41, 16.61], [-10.23, 2.56, 16.65], [-5.99, 4.61, 16.9], [-6.99, 1.76, 17.07], [-8.35, 5.52, 18.36], [-9.35, 2.68, 18.54], [-10.23, 4.72, 18.78], [-7.67, 1.88, 18.82], [-6.67, 3.33, 19.55], [-6.1, 0.77, 19.66], [-10.23, 2.14, 20.29], [-7.65, 4.95, 20.32], [-8.55, 1.34, 20.58], [-9.49, 4.09, 20.75], [-5.79, 2.31, 22.11], [-6.78, 5.22, 22.26], [-7.66, 1.51, 22.32], [-10.19, 4.22, 22.46], [-9.2, 0.06, 23.13], [-8.62, 2.97, 23.33], [-7.6, 4.42, 23.91], [-10.21, 1.7, 24.02], [-5.83, 3.94, 24.14], [-8.04, 5.2, 25.41], [-0.75, 4.11, 7.35], [-1.63, 1.23, 7.44], [-2.43, 3.13, 7.76], [-5.33, 0.19, 7.86], [-4.04, 1.78, 8.31], [-3.52, 4.75, 8.44], [-2.69, 0.68, 9.16], [-5.06, 3.32, 9.18], [-0.88, 5.51, 9.56], [-1.84, 2.63, 9.65], [-3.28, 0.79, 10.92], [-4.24, 3.55, 11.04], [-5.12, 5.55, 11.38], [-2.55, 2.76, 11.34], [-1.56, 4.17, 12.03], [-1.0, 1.63, 12.15], [-5.11, 3.06, 12.86], [-2.56, 0.21, 12.9], [-3.43, 2.26, 13.14], [-4.43, 4.98, 13.32], [-0.68, 3.17, 14.61], [-1.68, 0.33, 14.78], [-2.56, 2.38, 15.03], [-5.11, 5.09, 15.07], [-4.11, 0.96, 15.78], [-3.56, 3.98, 15.9], [-2.56, 5.41, 16.61], [-5.11, 2.56, 16.65], [-0.88, 4.61, 16.9], [-1.88, 1.76, 17.07], [-3.24, 5.52, 18.36], [-4.24, 2.68, 18.54], [-5.11, 4.72, 18.78], [-2.56, 1.88, 18.82], [-1.55, 3.31, 19.53], [-0.99, 0.72, 19.62], [-5.13, 2.23, 20.39], [-2.56, 4.95, 20.31], [-3.43, 1.39, 20.64], [-4.4, 4.2, 20.79], [-0.69, 2.27, 21.99], [-1.63, 5.13, 22.24], [-2.56, 1.63, 22.39], [-4.95, 4.55, 22.57], [-3.97, 0.37, 23.38], [-3.46, 3.28, 23.25], [-2.23, 4.61, 23.99], [-4.9, 2.13, 24.07], [-0.83, 3.56, 24.1], [-1.34, 0.57, 24.81], [-10.97, 4.11, 7.35], [-11.85, 1.23, 7.44], [-12.65, 3.13, 7.76], [-0.22, 0.19, 7.86], [-14.27, 1.78, 8.31], [-13.75, 4.75, 8.44], [-12.91, 0.68, 9.16], [-15.29, 3.32, 9.18], [-11.11, 5.51, 9.56], [-12.07, 2.63, 9.65], [-13.51, 0.79, 10.92], [-14.47, 3.55, 11.04], [-0.0, 5.55, 11.38], [-12.78, 2.76, 11.34], [-11.78, 4.17, 12.03], [-11.22, 1.63, 12.15], [0.0, 3.06, 12.86], [-12.78, 0.21, 12.9], [-13.66, 2.26, 13.14], [-14.66, 4.98, 13.32], [-10.91, 3.17, 14.61], [-11.91, 0.33, 14.78], [-12.78, 2.38, 15.03], [0.0, 5.09, 15.07], [-14.34, 0.96, 15.78], [-13.78, 3.98, 15.9], [-12.78, 5.41, 16.61], [0.0, 2.56, 16.65], [-11.1, 4.61, 16.9], [-12.1, 1.76, 17.07], [-13.46, 5.52, 18.36], [-14.46, 2.68, 18.54], [0.0, 4.72, 18.78], [-12.78, 1.88, 18.82], [-11.77, 3.31, 19.52], [-11.22, 0.72, 19.61], [-15.34, 2.14, 20.28], [-12.78, 4.93, 20.27], [-13.64, 1.35, 20.61], [-14.62, 4.14, 20.7], [-10.88, 2.21, 22.03], [-11.9, 5.03, 22.15], [-12.73, 1.44, 22.41], [-15.22, 4.23, 22.43], [-14.26, 0.08, 23.17], [-13.75, 3.05, 23.13], [-12.65, 4.47, 23.88], [-15.22, 1.74, 23.88], [-11.16, 3.57, 24.09], [-12.03, 0.57, 24.62], [-12.21, 1.31, 42.33], [-14.13, 2.51, 43.05], [-14.13, 3.62, 40.87], [-12.21, 5.08, 40.72], [-12.21, 0.88, 38.7], [-14.13, 2.33, 38.75], [-14.13, 3.64, 36.69], [-12.21, 5.08, 36.69], [-12.21, 0.86, 34.65], [-14.13, 2.3, 34.65], [-14.13, 3.64, 32.61], [-12.21, 5.08, 32.61], [-12.24, 0.81, 30.48], [-14.12, 2.35, 30.52], [-14.16, 3.66, 28.41], [-12.23, 5.09, 28.38], [-12.19, 1.07, 26.37], [-14.14, 2.49, 26.31], [-0.71, 1.31, 42.33], [-2.63, 2.51, 43.05], [-2.62, 3.62, 40.87], [-0.71, 5.08, 40.72], [-0.71, 0.88, 38.7], [-2.62, 2.33, 38.75], [-2.62, 3.64, 36.69], [-0.71, 5.08, 36.69], [-0.71, 0.86, 34.65], [-2.62, 2.3, 34.65], [-2.62, 3.64, 32.61], [-0.71, 5.08, 32.61], [-0.66, 0.88, 30.55], [-2.6, 2.31, 30.59], [-2.57, 3.75, 28.62], [-0.69, 5.22, 28.44], [-0.93, 1.17, 26.46], [-2.76, 2.74, 26.46], [-4.54, 1.31, 42.33], [-6.46, 2.51, 43.05], [-6.46, 3.62, 40.87], [-4.54, 5.08, 40.72], [-4.54, 0.88, 38.7], [-6.46, 2.33, 38.75], [-6.46, 3.64, 36.69], [-4.54, 5.08, 36.69], [-4.54, 0.86, 34.65], [-6.46, 2.3, 34.65], [-6.46, 3.64, 32.61], [-4.54, 5.08, 32.61], [-4.54, 0.9, 30.65], [-6.45, 2.31, 30.59], [-6.45, 3.57, 28.48], [-4.55, 5.07, 28.69], [-4.53, 1.34, 27.18], [-6.53, 2.24, 26.43], [-8.38, 1.31, 42.33], [-10.3, 2.51, 43.05], [-10.29, 3.62, 40.87], [-8.38, 5.08, 40.72], [-8.37, 0.88, 38.7], [-10.29, 2.33, 38.75], [-10.29, 3.64, 36.69], [-8.38, 5.08, 36.69], [-8.38, 0.86, 34.65], [-10.29, 2.3, 34.65], [-10.29, 3.64, 32.61], [-8.38, 5.08, 32.61], [-8.39, 0.89, 30.62], [-10.34, 2.28, 30.59], [-10.33, 3.59, 28.52], [-8.36, 4.94, 28.76], [-8.3, 0.69, 26.78], [-10.12, 2.21, 26.61]], "relaxed_positions_A": [[-5.86, 4.11, 7.35], [-6.74, 1.23, 7.44], [-7.54, 3.13, 7.76], [-10.44, 0.19, 7.86], [-9.16, 1.78, 8.31], [-8.64, 4.75, 8.44], [-7.8, 0.68, 9.16], [-10.17, 3.32, 9.18], [-5.99, 5.51, 9.56], [-6.96, 2.63, 9.65], [-8.39, 0.79, 10.92], [-9.36, 3.55, 11.04], [-10.23, 5.55, 11.38], [-7.67, 2.76, 11.34], [-6.67, 4.17, 12.03], [-6.11, 1.63, 12.15], [-10.23, 3.06, 12.86], [-7.67, 0.21, 12.9], [-8.55, 2.26, 13.14], [-9.55, 4.98, 13.32], [-5.79, 3.17, 14.61], [-6.79, 0.33, 14.78], [-7.67, 2.38, 15.03], [-10.23, 5.09, 15.07], [-9.23, 0.96, 15.78], [-8.67, 3.98, 15.9], [-7.67, 5.41, 16.61], [-10.23, 2.56, 16.65], [-5.99, 4.61, 16.9], [-6.99, 1.76, 17.07], [-8.35, 5.52, 18.36], [-9.35, 2.68, 18.54], [-10.23, 4.72, 18.78], [-7.67, 1.88, 18.82], [-6.68, 3.32, 19.55], [-6.1, 0.8, 19.66], [-10.22, 2.17, 20.33], [-7.64, 4.92, 20.41], [-8.54, 1.37, 20.61], [-9.52, 4.07, 20.8], [-5.77, 2.35, 22.14], [-6.75, 5.21, 22.33], [-7.63, 1.53, 22.41], [-10.17, 4.16, 22.57], [-9.19, 0.05, 23.19], [-8.62, 3.02, 23.39], [-7.61, 4.46, 24.0], [-10.24, 1.61, 24.21], [-5.84, 3.95, 24.24], [-8.08, 5.17, 25.52], [-0.75, 4.11, 7.35], [-1.63, 1.23, 7.44], [-2.43, 3.13, 7.76], [-5.33, 0.19, 7.86], [-4.04, 1.78, 8.31], [-3.52, 4.75, 8.44], [-2.69, 0.68, 9.16], [-5.06, 3.32, 9.18], [-0.88, 5.51, 9.56], [-1.84, 2.63, 9.65], [-3.28, 0.79, 10.92], [-4.24, 3.55, 11.04], [-5.12, 5.55, 11.38], [-2.55, 2.76, 11.34], [-1.56, 4.17, 12.03], [-1.0, 1.63, 12.15], [-5.11, 3.06, 12.86], [-2.56, 0.21, 12.9], [-3.43, 2.26, 13.14], [-4.43, 4.98, 13.32], [-0.68, 3.17, 14.61], [-1.68, 0.33, 14.78], [-2.56, 2.38, 15.03], [-5.11, 5.09, 15.07], [-4.11, 0.96, 15.78], [-3.56, 3.98, 15.9], [-2.56, 5.41, 16.61], [-5.11, 2.56, 16.65], [-0.88, 4.61, 16.9], [-1.88, 1.76, 17.07], [-3.24, 5.52, 18.36], [-4.24, 2.68, 18.54], [-5.11, 4.72, 18.78], [-2.56, 1.88, 18.82], [-1.56, 3.3, 19.53], [-1.01, 0.75, 19.63], [-5.13, 2.25, 20.42], [-2.55, 4.92, 20.41], [-3.44, 1.41, 20.65], [-4.42, 4.18, 20.85], [-0.68, 2.26, 22.02], [-1.62, 5.11, 22.34], [-2.57, 1.64, 22.47], [-4.95, 4.5, 22.66], [-3.97, 0.34, 23.47], [-3.48, 3.28, 23.35], [-2.24, 4.6, 24.12], [-4.93, 2.08, 24.33], [-0.82, 3.54, 24.17], [-1.37, 0.46, 25.01], [-10.97, 4.11, 7.35], [-11.85, 1.23, 7.44], [-12.65, 3.13, 7.76], [-0.22, 0.19, 7.86], [-14.27, 1.78, 8.31], [-13.75, 4.75, 8.44], [-12.91, 0.68, 9.16], [-15.29, 3.32, 9.18], [-11.11, 5.51, 9.56], [-12.07, 2.63, 9.65], [-13.51, 0.79, 10.92], [-14.47, 3.55, 11.04], [-0.0, 5.55, 11.38], [-12.78, 2.76, 11.34], [-11.78, 4.17, 12.03], [-11.22, 1.63, 12.15], [0.0, 3.06, 12.86], [-12.78, 0.21, 12.9], [-13.66, 2.26, 13.14], [-14.66, 4.98, 13.32], [-10.91, 3.17, 14.61], [-11.91, 0.33, 14.78], [-12.78, 2.38, 15.03], [0.0, 5.09, 15.07], [-14.34, 0.96, 15.78], [-13.78, 3.98, 15.9], [-12.78, 5.41, 16.61], [0.0, 2.56, 16.65], [-11.1, 4.61, 16.9], [-12.1, 1.76, 17.07], [-13.46, 5.52, 18.36], [-14.46, 2.68, 18.54], [0.0, 4.72, 18.78], [-12.78, 1.88, 18.82], [-11.78, 3.29, 19.53], [-11.23, 0.75, 19.62], [-15.34, 2.17, 20.31], [-12.78, 4.9, 20.36], [-13.66, 1.37, 20.61], [-14.66, 4.11, 20.76], [-10.87, 2.21, 22.05], [-11.87, 5.03, 22.26], [-12.73, 1.47, 22.44], [-15.25, 4.2, 22.53], [-14.27, 0.05, 23.25], [-13.74, 3.06, 23.2], [-12.65, 4.46, 23.97], [-15.21, 1.69, 24.06], [-11.14, 3.53, 24.17], [-12.09, 0.45, 24.86], [-12.22, 1.33, 42.44], [-14.14, 2.52, 43.16], [-14.14, 3.64, 40.98], [-12.22, 5.1, 40.83], [-12.22, 0.89, 38.8], [-14.14, 2.35, 38.86], [-14.14, 3.66, 36.8], [-12.22, 5.1, 36.8], [-12.22, 0.87, 34.76], [-14.14, 2.32, 34.76], [-14.14, 3.66, 32.72], [-12.22, 5.1, 32.72], [-12.25, 0.82, 30.61], [-14.13, 2.36, 30.62], [-14.18, 3.67, 28.52], [-12.24, 5.09, 28.51], [-12.21, 1.05, 26.55], [-14.15, 2.5, 26.4], [-0.72, 1.33, 42.44], [-2.64, 2.52, 43.16], [-2.63, 3.64, 40.98], [-0.72, 5.1, 40.83], [-0.72, 0.89, 38.8], [-2.63, 2.35, 38.86], [-2.63, 3.66, 36.8], [-0.72, 5.1, 36.8], [-0.72, 0.87, 34.76], [-2.63, 2.32, 34.76], [-2.63, 3.66, 32.72], [-0.72, 5.1, 32.72], [-0.68, 0.89, 30.67], [-2.61, 2.33, 30.68], [-2.59, 3.76, 28.71], [-0.7, 5.23, 28.56], [-0.94, 1.16, 26.61], [-2.76, 2.75, 26.52], [-4.55, 1.33, 42.44], [-6.47, 2.52, 43.16], [-6.47, 3.64, 40.98], [-4.55, 5.1, 40.83], [-4.55, 0.89, 38.8], [-6.47, 2.35, 38.86], [-6.47, 3.66, 36.8], [-4.55, 5.1, 36.8], [-4.55, 0.87, 34.76], [-6.47, 2.32, 34.76], [-6.47, 3.66, 32.72], [-4.55, 5.1, 32.72], [-4.55, 0.91, 30.76], [-6.46, 2.33, 30.68], [-6.46, 3.6, 28.58], [-4.56, 5.09, 28.77], [-4.52, 1.32, 27.24], [-6.53, 2.25, 26.52], [-8.39, 1.33, 42.44], [-10.31, 2.52, 43.16], [-10.3, 3.64, 40.98], [-8.39, 5.1, 40.83], [-8.38, 0.89, 38.8], [-10.3, 2.35, 38.86], [-10.3, 3.66, 36.8], [-8.39, 5.1, 36.8], [-8.39, 0.87, 34.76], [-10.3, 2.32, 34.76], [-10.3, 3.66, 32.72], [-8.39, 5.1, 32.72], [-8.39, 0.9, 30.73], [-10.34, 2.29, 30.69], [-10.33, 3.6, 28.63], [-8.38, 4.96, 28.85], [-8.32, 0.69, 26.87], [-10.13, 2.24, 26.67]], "largest_force_eV_per_A": 0.058}, "notes_on_the_results": {"warnings": ["The joined cell has rearranged, moving an atom of O in MnTiO₃ by 1.9 Å, and another search could end elsewhere.", "The crystals have begun to react or mix, and the values include that. These atoms have lost at least half of their shortest bonds to their own crystal, and are bonded to the other: 1 O of MnTiO₃ (from Mn to Al)."]}, "run_times": ["structure search with the learned potential PET-MAD and D3 (222 atoms): 482 s on 16 vCPUs (AMD EPYC).", "r²SCAN+rVV10 potentials and edges of a bulk crystal in our DFT code, 2 runs (2 to 10 atoms): 4 to 14 s each on 16 vCPUs (AMD EPYC).", "HSE06 band edges of a bulk crystal in our DFT code, 2 runs (2 to 10 atoms): 6 to 20 s each on 16 vCPUs (AMD EPYC).", "r²SCAN+rVV10 relaxation of a slab in our DFT code (222 atoms): 1,244 s on 60 vCPUs (Intel Xeon).", "r²SCAN+rVV10 single point of a slab in our DFT code (222 atoms): 302 s on 60 vCPUs (Intel Xeon).", "r²SCAN+rVV10 relaxation of a slab in our DFT code, 2 runs (72 to 150 atoms): 162 to 1,282 s each on 16 vCPUs (Intel Xeon).", "r²SCAN+rVV10 single point of a slab in our DFT code, 2 runs (72 to 150 atoms): 52 to 312 s each on 16 vCPUs (Intel Xeon)."]}